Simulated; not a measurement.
{"material": "Cmc2₁ Rb₂Se₃(110) on P6₃/mmc InSe(0001)", "family": "junctions of semiconductors and insulators", "design": {"substrate": "InSe", "film": "Rb2Se3", "fit": 1}, "method": "One abrupt interface between two stoichiometric slabs in vacuum, at 0 K, with the film strained to the substrate. Indices are on the axes of each space group's standard setting. Each crystal was relaxed beforehand in r²SCAN+rVV10 in VASP. The learned potential PET-MAD ranked its faces and endings, and with D3 chose the arrangement, and but for magnetic metals and some other magnets set the film's thinning and inner displacements and each slab's far face, which DFT holds as they are. r²SCAN+rVV10 in our DFT code (PAW, 480 eV, dipole correction) relaxed up to 6 Å on each side of the interface, and the same atoms of each slab alone, for up to three pairs of endings. The values are those of the pair with the highest work of separation less the cost of its two cuts, which is the potential's less what the bare slabs gain in DFT. Band edges are those of the unstrained bulk crystals in HSE06, plus any spin–orbit shift from r²SCAN in VASP, lined up by the atoms' potentials in each slab's middle, and followed to the interface along any field there.", "check_against_measurements": {"summary": "The valence offsets were compared with published measurements on 103 pairs, whatever face was measured, and the conduction offsets on 40, many of them derived from measured gaps. They were 0.91 and 0.93 eV off (root mean square). Half of the valence offsets were within 0.38 eV, but 19 missed by over 1 eV, and the worst by 3.9 eV. Sorted afterwards, those with a face that is said to be made neutral by a partly filled plane, or with a warning of a field, did no better than predicting no change, and those with a gap of over 6 eV were about 1.2 eV off. The work and the dipole are unchecked. About a fifth of the library was added after this comparison: most of its magnets, ordered alloys and semimetals, every crystal of over 24 atoms, and those with Pr, Nd or a noble gas.", "properties": {"valence offset": {"bar": "missed, with a mean error in a change of 0.92 eV, against a bar of 0.35 and 1.76 for predicting no change", "least_change_taken_as_resolved": "0.95 eV"}, "conduction offset": {"bar": "missed, with a mean error in a change of 0.70 eV, against a bar of 0.35 and 1.42 for predicting no change", "least_change_taken_as_resolved": "0.95 eV"}}}, "warnings": ["Nothing tests how far the two crystals would react in time, or whether this interface could be grown. Other faces, endings or oxygen contents can give very different values."], "caution": "Some of these results are doubtful; see the notes after them.", "substrate": {"formula": "InSe", "space_group": "P6_3/mmc", "lattice_lengths_A": [4.026, 4.026, 16.911], "face": "(0001)", "cells_in_the_ending": 1, "outer_planes_before_relaxing": "Se, In at 1.3 Å", "on_the_relaxed_bare_face": "each element's outermost atom lies at a depth of 0.0 Å for Se and 1.3 Å for In", "hse06_gap_eV": 1.12, "r2scan_rvv10_gap_without_spin_orbit_coupling_eV": 0.81, "spin_orbit_coupling_included": true, "bare_ionisation_energy_eV": 5.69, "bare_electron_affinity_eV": 4.57}, "film": {"formula": "Rb2Se3", "space_group": "Cmc2_1", "lattice_lengths_A": [7.808, 10.818, 7.88], "face": "(110)", "cells_in_the_ending": 1, "outer_planes_before_relaxing": "RbSe, Se at 1.3 Å, RbSe at 2.1 Å", "on_the_relaxed_bare_face": "each element's outermost atom lies at a depth of 0.0 Å for Se and 0.1 Å for Rb", "note": "The lattice lengths are the unstrained crystal's, and the bare levels the strained film's.", "hse06_gap_eV": 1.54, "r2scan_rvv10_gap_without_spin_orbit_coupling_eV": 0.94, "spin_orbit_coupling_included": true, "bare_ionisation_energy_eV": 4.47, "bare_electron_affinity_eV": 2.92}, "fit": "1 cell of Rb₂Se₃(110) on 4 of InSe(0001), with [1-10] along [1-100], in 56.1 Å² and 88 atoms; the film is strained by +4.5% and +2.2% in the plane and −2.2% along its normal", "values": {"valence_offset_eV": 0.82, "conduction_offset_eV": 1.24, "work_of_separation_J_per_m2": 0.21, "shortest_distance_across_A": 3.28, "interface_dipole_eV": -0.4, "alignment": "staggered (type II), with the lower conduction edge in InSe and the higher valence edge in Rb₂Se₃"}, "standard_errors": {"valence_offset_eV": 0.2, "conduction_offset_eV": 0.2, "interface_dipole_eV": 0.2}, "definitions": {"valence_offset_eV": "The film's valence edge less the substrate's.", "conduction_offset_eV": "The film's conduction edge less the substrate's.", "work_of_separation_J_per_m2": "The energy to part the interface into two relaxed slabs, with the film still strained.", "shortest_distance_across_A": "The shortest distance between an atom of the substrate and one of the film.", "interface_dipole_eV": "How far joining raises the film's levels against the substrate's, from where a common vacuum level puts them.", "standard_errors": "Rough allowances for tied endings, a field in a slab, charge in r²SCAN's bands or a semimetal's gap on the k-mesh. They aren't statistical, and leave out the method's own error."}, "search": ["the learned potential PET-MAD, with D3's dispersion, relaxed 32 placings, and has a work of separation of 0.26 J/m² for this one", "InSe ends, before relaxing and in one cell of its face, in Se, In at 1.3 Å", "Rb₂Se₃ ends, before relaxing and in one cell of its face, in RbSe, Se at 1.3 Å, RbSe at 2.1 Å"], "other_endings": [], "bonding": "shortest distance across 3.28 Å (Se–Se, the film's atom first); contacts within 1.17 times their covalent radii and 0.7 Å of both atoms' shortest: Rb–Se 5.3 per nm² at 3.63–3.84 Å, Rb–In 1.8 per nm² at 4.20 Å", "structure": {"cell_A": [[0.0, 6.973, 0.0], [-8.051, 0.0, 0.0], [0.0, 0.0, 64.0]], "symbols": "Se In In Se Se In In Se Se In In Se Se In In Se Se In In Se Se In In Se Se In In Se Se In In Se Se In In Se Se In In Se Se In In Se Se In In Se Rb Se Se Rb Se Se Rb Se Se Rb Rb Se Se Rb Se Se Rb Se Se Rb Rb Se Se Rb Se Se Rb Se Se Rb Rb Se Se Rb Se Se Rb Se Se Rb", "substrate_atoms": 48, "positions_from_the_learned_potential_A": [[-4.02, 2.33, 7.69], [-2.01, 1.17, 8.96], [-2.01, 1.16, 11.75], [-4.03, 2.32, 13.02], [-2.01, 1.16, 16.15], [-4.03, 2.32, 17.42], [-4.03, 2.32, 20.21], [-2.01, 1.16, 21.48], [-4.03, 2.32, 24.61], [-2.01, 1.16, 25.89], [-2.0, 1.15, 28.7], [-4.06, 2.34, 29.89], [-6.03, 5.82, 7.69], [-4.02, 4.66, 8.96], [-4.03, 4.65, 11.75], [-6.04, 5.81, 13.02], [-4.03, 4.65, 16.15], [-6.04, 5.81, 17.42], [-6.04, 5.81, 20.21], [-4.03, 4.65, 21.48], [-6.04, 5.81, 24.61], [-4.03, 4.65, 25.84], [-4.03, 4.66, 28.6], [-6.03, 5.8, 29.96], [-8.04, 2.33, 7.69], [-6.03, 1.17, 8.96], [-6.04, 1.16, 11.75], [0.0, 2.32, 13.02], [-6.04, 1.16, 16.15], [0.0, 2.32, 17.42], [0.0, 2.32, 20.21], [-6.04, 1.16, 21.48], [0.0, 2.32, 24.61], [-6.04, 1.16, 25.86], [-6.09, 1.15, 28.66], [-0.0, 2.29, 30.02], [-2.01, 5.82, 7.69], [-8.05, 4.66, 8.96], [0.0, 4.65, 11.75], [-2.01, 5.81, 13.02], [0.0, 4.65, 16.15], [-2.01, 5.81, 17.42], [-2.01, 5.81, 20.21], [0.0, 4.65, 21.48], [-2.01, 5.81, 24.61], [-8.05, 4.64, 25.87], [-8.04, 4.58, 28.68], [-2.01, 5.76, 29.93], [-7.81, 5.29, 56.15], [-7.1, 1.78, 56.31], [-5.54, 3.04, 55.06], [-1.85, 2.14, 54.31], [-2.71, 5.57, 54.27], [-6.76, 3.83, 53.16], [-5.74, 0.26, 53.16], [-1.35, 6.23, 52.42], [-2.71, 0.85, 51.24], [-3.98, 4.3, 51.11], [-8.0, 2.85, 50.11], [-6.74, 6.32, 49.99], [-5.35, 0.92, 48.84], [-1.7, 6.86, 48.13], [-2.74, 3.3, 48.01], [-6.73, 1.68, 47.04], [-5.73, 5.07, 46.91], [-1.35, 4.03, 46.21], [-2.71, 5.62, 45.05], [-3.98, 2.11, 44.92], [-8.0, 0.66, 43.92], [-6.74, 4.12, 43.8], [-5.35, 5.69, 42.65], [-1.7, 4.67, 41.94], [-2.74, 1.1, 41.81], [-6.73, 6.45, 40.85], [-5.73, 2.88, 40.72], [-1.35, 1.83, 40.02], [-2.71, 3.43, 38.86], [-3.98, 6.88, 38.73], [-8.0, 5.43, 37.73], [-6.74, 1.93, 37.61], [-5.37, 3.51, 36.44], [-1.7, 2.51, 35.71], [-2.76, 5.87, 35.75], [-6.75, 4.24, 34.64], [-5.95, 0.74, 34.36], [-1.47, 6.63, 33.9], [-2.88, 1.12, 32.7], [-3.88, 4.57, 32.71]], "relaxed_positions_A": [[-4.02, 2.33, 7.69], [-2.01, 1.17, 8.96], [-2.01, 1.16, 11.75], [-4.03, 2.32, 13.02], [-2.01, 1.16, 16.15], [-4.03, 2.32, 17.42], [-4.03, 2.32, 20.21], [-2.01, 1.16, 21.48], [-4.03, 2.32, 24.61], [-2.01, 1.16, 25.9], [-2.02, 1.16, 28.72], [-4.07, 2.35, 29.88], [-6.03, 5.82, 7.69], [-4.02, 4.66, 8.96], [-4.03, 4.65, 11.75], [-6.04, 5.81, 13.02], [-4.03, 4.65, 16.15], [-6.04, 5.81, 17.42], [-6.04, 5.81, 20.21], [-4.03, 4.65, 21.48], [-6.04, 5.81, 24.61], [-4.03, 4.66, 25.84], [-4.04, 4.67, 28.6], [-6.04, 5.81, 29.93], [-8.04, 2.33, 7.69], [-6.03, 1.17, 8.96], [-6.04, 1.16, 11.75], [0.0, 2.32, 13.02], [-6.04, 1.16, 16.15], [0.0, 2.32, 17.42], [0.0, 2.32, 20.21], [-6.04, 1.16, 21.48], [0.0, 2.32, 24.61], [-6.04, 1.16, 25.86], [-6.09, 1.17, 28.65], [-0.01, 2.32, 29.99], [-2.01, 5.82, 7.69], [-8.05, 4.66, 8.96], [0.0, 4.65, 11.75], [-2.01, 5.81, 13.02], [0.0, 4.65, 16.15], [-2.01, 5.81, 17.42], [-2.01, 5.81, 20.21], [0.0, 4.65, 21.48], [-2.01, 5.81, 24.61], [-8.05, 4.64, 25.87], [-8.05, 4.61, 28.66], [-2.02, 5.77, 29.91], [-7.81, 5.32, 56.13], [-7.1, 1.81, 56.29], [-5.54, 3.07, 55.04], [-1.85, 2.17, 54.29], [-2.71, 5.6, 54.25], [-6.75, 3.86, 53.14], [-5.73, 0.29, 53.14], [-1.34, 6.26, 52.4], [-2.7, 0.88, 51.22], [-3.97, 4.33, 51.09], [-8.0, 2.88, 50.09], [-6.74, 6.35, 49.97], [-5.35, 0.95, 48.82], [-1.7, 6.89, 48.11], [-2.74, 3.33, 47.99], [-6.73, 1.71, 47.02], [-5.72, 5.1, 46.89], [-1.35, 4.06, 46.19], [-2.7, 5.65, 45.03], [-3.97, 2.14, 44.9], [-8.0, 0.69, 43.9], [-6.74, 4.15, 43.78], [-5.35, 5.72, 42.63], [-1.7, 4.7, 41.92], [-2.74, 1.13, 41.79], [-6.73, 6.48, 40.83], [-5.72, 2.91, 40.7], [-1.35, 1.86, 40.0], [-2.7, 3.46, 38.84], [-3.97, 6.91, 38.71], [-8.0, 5.46, 37.71], [-6.74, 1.96, 37.59], [-5.37, 3.52, 36.4], [-1.69, 2.51, 35.71], [-2.75, 5.91, 35.72], [-6.78, 4.23, 34.59], [-5.91, 0.72, 34.43], [-1.43, 6.63, 33.89], [-2.86, 1.07, 32.65], [-3.83, 4.52, 32.79]], "largest_force_eV_per_A": 0.015}, "notes_on_the_results": {"warnings": ["In r²SCAN's narrower gaps the two crystals' bands overlap, so charge that passes between them may make the offsets too small."]}, "run_times": ["structure search with the learned potential PET-MAD and D3 (88 atoms): 95 s on 16 vCPUs (AMD EPYC).", "r²SCAN+rVV10 potentials and edges of a bulk crystal in our DFT code, 2 runs (8 to 10 atoms): 8 to 10 s each on 16 vCPUs (AMD EPYC, Intel Xeon).", "HSE06 band edges of a bulk crystal in our DFT code, 2 runs (8 to 10 atoms): 14 to 28 s each on 16 vCPUs (AMD EPYC, Intel Xeon).", "r²SCAN+rVV10 relaxation of a slab in our DFT code, 3 runs (40 to 88 atoms): 23 to 123 s each on 16 vCPUs (AMD EPYC).", "r²SCAN+rVV10 single point of a slab in our DFT code, 3 runs (40 to 88 atoms): 39 to 201 s each on 16 vCPUs (AMD EPYC)."]}